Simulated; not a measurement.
{"property": "segregation of a dopant, solute or vacancy to a planar fault", "host": "GaSb", "host_structure": "zinc-blende", "fault": "coherent twin boundary on (1 1 1)", "guest": "C on a site of Ga, at a charge of +1", "series": ["Guests on sites of Ga at the coherent twin boundary on (1 1 1) in zinc-blende GaSb"], "definition": "A segregation energy is that of the cell with the guest at a site, less that with it at the reference, 8.4 Å from the fault's middle. A negative one means that the fault binds the guest. The twin is a rotated one, which keeps the crystal's polarity. The cell has a uniform background of opposite charge, and no free carriers. The record is for this charge alone, which needn't be the stable one. The fault is polar: in r²SCAN an electron's potential energy steps by −0.009 eV across it, as the height rises towards the cation face. So a positive guest lies 0.009 eV higher anywhere above the fault, until free carriers screen the step. Its energies are shifted to count from the crystal on the other side, with the repeated cell's own field taken out. Every method takes r²SCAN's step, so they agree more than they otherwise would.", "method": "r²SCAN, with plane waves and PAW, in a fixed periodic cell of 240 sites, in which the faults lie 18 Å apart and the guest 15.0 Å from its images. The learned potential PET-MAD, which knows no charge, relaxed 20 starts, with the guest or its neighbours pushed off each site. r²SCAN relaxed every atom, from each ideal site, shaken and without symmetry. The plane waves faded out smoothly about a cutoff of 390 eV, with Gaussian smearing of 0.01 eV, and energies are taken to zero width. The k-mesh was 2×2×1, shifted off Γ. The DFT code's search for lower electronic states ran on each final structure, and included magnetic ones. HSE06 and PBEsol repeated the main sites as single points on r²SCAN's structures, at 390 and 390 eV. The structures were scaled by 0.997 for PBEsol, which brings the pure host to that functional's own volume. There is no spin–orbit coupling, and no vibration or temperature. Neighbours are listed out to 3.24 Å, or to 1.22 times the nearest one's distance if that is more.", "known_errors": "No segregation energy has been checked against a measurement. Wider or longer cells moved ten guests' energies by 0.003 eV (3%) on average, and at most by 0.019. A search with about three times the starts, and harder shakes, changed one of 32 cases drawn at random by over 0.01 eV: an interstitial H, by 0.08. None of those guests had a lone pair.", "segregation_energy_on_the_site_nearest_the_fault's_middle_eV": {"r2SCAN": 0.011, "HSE06": 0.009, "PBEsol": -0.002}, "agreement": "A method is within 0.01 of zero, so the sign is unsure. They span 0.013, or 177% of their mean size.", "lowest_site_near_the_fault": {"height_ang": 2.22, "segregation_energy_eV": {"r2SCAN": -0.025, "HSE06": -0.026, "PBEsol": -0.029}}, "sites": [{"height_ang": -1.34, "segregation_energy_eV": {"r2SCAN": 0.011, "HSE06": 0.009, "PBEsol": -0.002}, "r2SCAN": {"without_the_guest": {"stacking": "hexagonal", "neighbours_ang": "3 Sb at 2.657, 1 Sb at 2.672", "bader_charge_e": 0.38}, "neighbours_ang": "3 Sb at 2.316, 1 Sb at 2.344", "move_off_the_site_ang": 0.02, "bader_charge_e": -1.1, "gap_on_a_mesh_that_misses_the_band_edges_eV": 0.41}}, {"height_ang": 2.22, "segregation_energy_eV": {"r2SCAN": -0.025, "HSE06": -0.026, "PBEsol": -0.029}, "r2SCAN": {"without_the_guest": {"stacking": "cubic", "neighbours_ang": "4 Sb at 2.655", "bader_charge_e": 0.38}, "neighbours_ang": "2 Sb at 2.314, 2 Sb at 2.319", "move_off_the_site_ang": 0.0, "bader_charge_e": -1.11, "gap_on_a_mesh_that_misses_the_band_edges_eV": 0.4}}, {"height_ang": -4.88, "segregation_energy_eV": {"r2SCAN": 0.011}, "r2SCAN": {"without_the_guest": {"stacking": "cubic", "neighbours_ang": "4 Sb at 2.655", "bader_charge_e": 0.38}, "neighbours_ang": "2 Sb at 2.319, 2 Sb at 2.323", "move_off_the_site_ang": 0.01, "bader_charge_e": -1.1, "gap_on_a_mesh_that_misses_the_band_edges_eV": 0.41}}, {"height_ang": 5.76, "segregation_energy_eV": {"r2SCAN": 0.003}, "r2SCAN": {"without_the_guest": {"stacking": "cubic", "neighbours_ang": "4 Sb at 2.655", "bader_charge_e": 0.38}, "neighbours_ang": "2 Sb at 2.319, 2 Sb at 2.322", "move_off_the_site_ang": 0.0, "bader_charge_e": -1.1, "gap_on_a_mesh_that_misses_the_band_edges_eV": 0.41}}, {"height_ang": -8.42, "role": "the reference", "stands_at_eV": 0.0, "r2SCAN": {"without_the_guest": {"stacking": "cubic", "neighbours_ang": "4 Sb at 2.655", "bader_charge_e": 0.38}, "neighbours_ang": "2 Sb at 2.319, 2 Sb at 2.322", "move_off_the_site_ang": 0.0, "bader_charge_e": -1.1, "gap_on_a_mesh_that_misses_the_band_edges_eV": 0.41}}], "clean_fault_r2SCAN": {"energy_mJ_per_m2": 21.5, "expansion_along_the_normal_ang": 0.014, "volume_for_each_site_ang3": 28.85}, "perfect_crystal_r2SCAN": {"space_group": "F-43m (216)", "unstrained_cell_to_which_the_indices_refer": {"a_ang": 6.132, "b_ang": 6.132, "c_ang": 6.132, "alpha": 90.0, "beta": 90.0, "gamma": 90.0}, "bulk_modulus_at_fixed_shape_and_sites_GPa": 54, "unstrained_gap_eV": 0.42}, "structures_r2SCAN": {"about": "The atoms are those nearest the guest, in Å from it, with z along the fault's normal.", "cell_ang": [[13.009, -7.511, 0.0], [0.0, 15.021, 0.0], [0.0, 0.0, 35.433]], "at_a_height_of_-1.34_ang": ["C 0.000 0.000 0.000", "Sb 1.891 1.092 -0.764", "Sb -0.001 -2.187 -0.765", "Sb -1.895 1.093 -0.765", "Sb -0.001 -0.001 2.344", "Ga 2.089 1.207 -3.473", "Ga -0.002 -2.414 -3.474", "Ga -2.093 1.207 -3.474", "Ga 2.080 3.701 0.043", "Ga 4.244 -0.049 0.043", "Ga -2.165 -3.652 0.043", "Ga 2.164 -3.654 0.043", "Ga -4.246 -0.048 0.043", "Ga -2.083 3.701 0.043", "Ga 2.149 1.240 3.470", "Ga -0.002 -2.485 3.470", "Ga -2.153 1.240 3.471"], "at_the_reference": ["C 0.000 0.000 0.000", "Sb -0.002 -0.001 2.317", "Sb 1.894 1.094 -0.775", "Sb -0.002 -2.189 -0.775", "Sb -1.897 1.094 -0.775", "Ga 2.149 -1.242 3.437", "Ga -0.001 2.481 3.437", "Ga 2.088 1.207 -3.488", "Ga -2.152 -1.242 3.437", "Ga -0.002 -2.412 -3.488", "Ga -2.091 1.206 -3.488", "Ga 2.089 3.700 0.023", "Ga 4.248 -0.040 0.024", "Ga -2.160 -3.660 0.023", "Ga 2.157 -3.661 0.023", "Ga -4.250 -0.040 0.024", "Ga -2.092 3.699 0.024"]}, "run_times": ["r²SCAN relaxation of the perfect crystal, in the DFT code (2 atoms): 9 s on 8 vCPUs (AMD EPYC).", "r²SCAN relaxation of a fault, with single points of it and of the perfect crystal, in the DFT code, 2 runs (20 to 40 atoms): 244 to 371 s each on 16 vCPUs (AMD EPYC, Intel Xeon).", "a search of a guest's sites and forms on the learned potential PET-MAD (240 atoms): 115 s on 16 vCPUs (AMD EPYC).", "r²SCAN runs of the wide cell without a guest, in the DFT code, 2 runs (240 atoms): 108 to 748 s each on 16 vCPUs (AMD EPYC 9755, Intel Xeon).", "r²SCAN relaxation and single point of a guest at one site, in the DFT code, 5 runs (240 atoms): 2,453 to 5,519 s each on 16 vCPUs (AMD EPYC, Intel Xeon).", "HSE06 single points on r²SCAN's structures, in the DFT code (240 atoms): 149 s on one H100.", "PBEsol search for the perfect crystal's volume, in the DFT code (2 atoms): 5 s on 8 vCPUs (AMD EPYC).", "PBEsol single points on r²SCAN's structures, in the DFT code (240 atoms): 756 s on 16 vCPUs (Intel Xeon 6975P-C).", "PBEsol single points on r²SCAN's structures, in the DFT code, 2 runs (240 atoms): 19 to 20 s each on one H100."]}